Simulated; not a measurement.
{"material": "R32 Ni₃S₂(10-11) on Pnnm FeSe₂(101)", "family": "metals on semiconductors and insulators", "design": {"substrate": "FeSe2", "film": "Ni3S2", "fit": 1}, "method": "One abrupt interface between two stoichiometric slabs in vacuum, at 0 K, with the film strained to the substrate. Indices are on the axes of each space group's standard setting. Each crystal was relaxed beforehand in r²SCAN+rVV10 in VASP. The learned potential PET-MAD ranked its faces and endings, and with D3 chose the arrangement, and but for magnetic metals and some other magnets set the film's thinning and inner displacements and each slab's far face, which DFT holds as they are. r²SCAN+rVV10 in our DFT code (PAW, 480 eV, dipole correction) relaxed up to 6 Å on each side of the interface, and the same atoms of each slab alone, for up to three pairs of endings. The values are those of the pair with the highest work of separation less the cost of its two cuts, which is the potential's less what the bare slabs gain in DFT. Band edges are those of the unstrained bulk crystals in HSE06, plus any spin–orbit shift, lined up by the atoms' potentials in each slab's middle, and followed to the interface along any field there. The spin–orbit shifts of FeSe₂ are from r²SCAN in VASP.", "check_against_measurements": {"summary": "The barriers were compared with published measurements on 249 pairs, whatever face was measured and with a pair's two barriers related by its measured gap, and were 0.45 eV off for electrons and 0.53 for holes (root mean square), with the largest misses on wide gaps. Their differences between two substrates under one metal beat predicting none, though for electrons only narrowly without the gaps of over 5 eV, but those between two metals on one substrate didn't: they were 0.44 eV off against 0.38, though 70% of those measured at 0.2 eV or more had the right sign. The works were compared with those of 62 pairs, mostly from liquid drops on ceramics or glass and then raised by 28% (the median by which the solid metals' calculated surface energies exceed their liquids' measured surface tensions), and were 0.76 J/m² too high on average, most of all on nitrides, SiC and diamond, and their differences were worse than predicting none (1.04 against 0.54 J/m²). The dipole is unchecked. Where two metals' barriers were calculated to differ by 0.65 eV or more, the measured difference was typically a third of that, so a ranking of metals is the calculation's, and may not hold in real contacts. The 25 electron barriers that were calculated at 0.6 eV or less, with 1.5 eV or more for holes, were 0.5 eV too low on average. About a fifth of the library was added after this comparison: most of its magnets, ordered alloys and semimetals, every crystal of over 24 atoms, and those with Pr, Nd or a noble gas. Eleven electron barriers with those metals, seven of them Cr's, were then 0.77 eV off, or 0.43 without Cr on BN, which was 2.2 eV too low. Three more were stopped unfinished.", "properties": {"electron barrier": {"bar": "missed, with an error in a change of substrate of 0.63 eV, against a bar of 0.40 and 1.31 for predicting no change", "least_change_taken_as_resolved": "0.65 eV"}, "hole barrier": {"bar": "missed, with an error in a change of substrate of 0.80 eV, against a bar of 0.40 and 1.71 for predicting no change", "least_change_taken_as_resolved": "0.8 eV"}}, "failed": {"a barrier's change between two metals on one substrate": "an error of 0.44 eV, against a bar of 0.40 and 0.38 for predicting no change", "work of separation": "an error in a change of 1.04 J/m², against a bar of 0.45 and 0.54 for predicting no change"}}, "known_limit": "Against measurements of liquid metals on crystals with a gap, this method's works of separation did worse than predicting no change. They are those of ideal, clean faces, and can be many times the measured ones, above all on diamond, SiC and nitrides.", "warnings": ["Nothing tests how far the two crystals would react in time, or whether this interface could be grown. Other faces, endings or oxygen contents can give very different values."], "caution": "Some of these results are doubtful; see the notes after them.", "substrate": {"formula": "FeSe2", "space_group": "Pnnm", "lattice_lengths_A": [4.77, 5.745, 3.572], "face": "(101)", "cells_in_the_ending": 1, "outer_planes_before_relaxing": "Se₂, Fe₂ at 0.6 Å, Se₂ at 1.2 Å, Se₂ at 2.9 Å", "on_the_relaxed_bare_face": "each element's outermost atom lies at a depth of 0.0 Å for Se and 0.7 Å for Fe", "hse06_gap_eV": 1.55, "r2scan_rvv10_gap_without_spin_orbit_coupling_eV": 0.79, "spin_orbit_coupling_included": true, "bare_ionisation_energy_eV": 5.48, "bare_electron_affinity_eV": 3.92}, "film": {"formula": "Ni3S2", "space_group": "R32", "lattice_lengths_A": [5.659, 5.659, 7.032], "face": "(10-11)", "cells_in_the_ending": 1, "outer_planes_before_relaxing": "NiS, Ni at 1.0 Å, NiS at 2.0 Å", "on_the_relaxed_bare_face": "each element's outermost atom lies at a depth of 0.0 Å for S and 0.1 Å for Ni", "note": "The lattice lengths are the unstrained crystal's, and the bare levels the strained film's.", "bare_work_function_eV": 4.69}, "fit": "2 cells of Ni₃S₂(10-11) on 1 of FeSe₂(101), with [1-210] along [010], in 34.2 Å² and 78 atoms; the film is strained by +4.3% and +1.5% in the plane and −2.8% along its normal", "values": {"electron_barrier_eV": 0.65, "hole_barrier_eV": 0.9, "work_of_separation_J_per_m2": 1.31, "shortest_distance_across_A": 2.24, "interface_dipole_eV": 0.12}, "standard_errors": {}, "definitions": {"electron_barrier_eV": "The substrate's conduction edge less the Fermi level.", "hole_barrier_eV": "The Fermi level less the substrate's valence edge.", "work_of_separation_J_per_m2": "The energy to part the interface into two relaxed slabs, with the film still strained.", "shortest_distance_across_A": "The shortest distance between an atom of the substrate and one of the film.", "interface_dipole_eV": "How far joining raises the film's levels against the substrate's, from where a common vacuum level puts them."}, "search": ["the learned potential PET-MAD, with D3's dispersion, relaxed 32 placings, and has a work of separation of 1.38 J/m² for this one", "FeSe₂ ends, before relaxing and in one cell of its face, in Se₂, Fe₂ at 0.6 Å, Se₂ at 1.2 Å, Se₂ at 2.9 Å", "Ni₃S₂ ends, before relaxing and in one cell of its face, in NiS, Ni at 1.0 Å, NiS at 2.0 Å", "Ni₃S₂ is chiral, and the search may have laid it in either hand"], "other_endings": [], "bonding": "shortest distance across 2.24 Å (Ni–Se, the film's atom first); contacts within 1.17 times their covalent radii and 0.7 Å of both atoms' shortest: Ni–Se 5.8 per nm² at 2.24–2.30 Å, S–Fe 5.8 per nm² at 2.60–2.75 Å", "structure": {"cell_A": [[5.745, 0.0, 0.0], [0.0, 5.959, 0.0], [0.0, 0.0, 46.08]], "symbols": "Se Se Fe Fe Se Se Se Se Fe Fe Se Se Se Se Fe Fe Se Se Se Se Fe Fe Se Se Se Se Fe Fe Se Se Se Se Fe Fe Se Se Se Se Fe Fe Se Se Se Se Fe Fe Se Se Ni S Ni S Ni Ni S Ni S Ni Ni S Ni S Ni Ni S Ni S Ni Ni S Ni S Ni Ni S Ni S Ni", "substrate_atoms": 48, "positions_from_the_learned_potential_A": [[2.11, 2.13, 6.54], [0.75, 5.12, 6.54], [0.08, 2.99, 7.26], [2.79, 0.01, 7.26], [3.63, 3.77, 7.64], [4.98, 0.79, 7.64], [2.11, 0.09, 9.39], [0.76, 3.07, 9.39], [0.0, 0.93, 9.95], [2.87, 3.91, 9.95], [3.63, 1.74, 10.56], [4.99, 4.72, 10.56], [2.12, 3.93, 12.2], [0.75, 0.95, 12.2], [0.0, 4.74, 12.81], [2.87, 1.76, 12.81], [3.62, 5.56, 13.42], [4.99, 2.58, 13.42], [2.12, 1.79, 15.06], [0.75, 4.77, 15.06], [0.0, 2.6, 15.67], [2.87, 5.58, 15.67], [3.62, 3.42, 16.28], [4.99, 0.44, 16.28], [2.12, 5.61, 17.92], [0.75, 2.63, 17.92], [0.0, 0.46, 18.53], [2.87, 3.44, 18.53], [3.62, 1.28, 19.14], [4.99, 4.26, 19.14], [2.12, 3.47, 20.77], [0.75, 0.49, 20.77], [0.0, 4.28, 21.38], [2.87, 1.3, 21.38], [3.62, 5.1, 21.99], [4.99, 2.12, 21.99], [2.12, 1.32, 23.64], [0.76, 4.29, 23.62], [0.0, 2.14, 24.25], [2.87, 5.11, 24.24], [3.62, 2.97, 24.87], [5.0, 5.94, 24.8], [2.09, 5.13, 26.5], [0.77, 2.17, 26.53], [5.68, 5.92, 26.98], [2.92, 2.98, 27.12], [3.6, 0.83, 27.55], [5.03, 3.81, 27.67], [3.39, 2.56, 39.4], [5.37, 3.47, 39.54], [1.04, 1.89, 38.59], [5.34, 0.36, 37.6], [0.32, 4.04, 37.51], [3.2, 2.65, 35.64], [5.31, 3.38, 35.57], [1.01, 1.9, 34.64], [5.32, 0.4, 33.71], [0.32, 4.11, 33.65], [3.18, 2.73, 31.7], [5.29, 3.46, 31.69], [1.01, 1.96, 30.71], [5.39, 0.44, 29.9], [3.28, 1.24, 29.76], [0.51, 5.54, 39.4], [2.5, 0.49, 39.54], [3.91, 4.87, 38.59], [2.46, 3.34, 37.6], [3.2, 1.06, 37.51], [0.32, 5.63, 35.64], [2.44, 0.4, 35.57], [3.88, 4.87, 34.64], [2.44, 3.38, 33.69], [3.2, 1.16, 33.64], [0.34, 5.67, 31.78], [2.46, 0.5, 31.68], [3.85, 4.94, 30.69], [2.38, 3.4, 29.66], [0.28, 4.21, 29.74]], "relaxed_positions_A": [[2.11, 2.13, 6.54], [0.75, 5.12, 6.54], [0.08, 2.99, 7.26], [2.79, 0.01, 7.26], [3.63, 3.77, 7.64], [4.98, 0.79, 7.64], [2.11, 0.09, 9.39], [0.76, 3.07, 9.39], [0.0, 0.93, 9.95], [2.87, 3.91, 9.95], [3.63, 1.74, 10.56], [4.99, 4.72, 10.56], [2.12, 3.93, 12.2], [0.75, 0.95, 12.2], [0.0, 4.74, 12.81], [2.87, 1.76, 12.81], [3.62, 5.56, 13.42], [4.99, 2.58, 13.42], [2.12, 1.79, 15.06], [0.75, 4.77, 15.06], [0.0, 2.6, 15.67], [2.87, 5.58, 15.67], [3.62, 3.42, 16.28], [4.99, 0.44, 16.28], [2.12, 5.61, 17.92], [0.75, 2.63, 17.92], [0.0, 0.46, 18.53], [2.87, 3.44, 18.53], [3.62, 1.28, 19.14], [4.99, 4.26, 19.14], [2.12, 3.47, 20.77], [0.75, 0.49, 20.77], [0.0, 4.28, 21.38], [2.87, 1.3, 21.38], [3.62, 5.1, 21.99], [4.99, 2.12, 21.99], [2.12, 1.32, 23.63], [0.75, 4.3, 23.62], [0.0, 2.13, 24.24], [2.87, 5.11, 24.24], [3.62, 2.97, 24.85], [5.0, 5.94, 24.83], [2.08, 5.14, 26.49], [0.77, 2.17, 26.52], [5.7, 5.94, 27.03], [2.91, 3.0, 27.07], [3.59, 0.84, 27.52], [5.02, 3.82, 27.65], [3.46, 2.67, 39.3], [5.45, 3.58, 39.44], [1.11, 2.0, 38.49], [5.41, 0.47, 37.5], [0.4, 4.15, 37.41], [3.27, 2.76, 35.54], [5.38, 3.49, 35.47], [1.08, 2.0, 34.54], [5.4, 0.5, 33.6], [0.39, 4.22, 33.54], [3.26, 2.82, 31.61], [5.37, 3.56, 31.58], [1.1, 2.04, 30.61], [5.5, 0.54, 29.72], [3.37, 1.3, 29.7], [0.58, 5.65, 39.3], [2.57, 0.6, 39.44], [3.99, 4.98, 38.49], [2.53, 3.45, 37.5], [3.27, 1.17, 37.41], [0.4, 5.74, 35.54], [2.51, 0.51, 35.47], [3.95, 4.98, 34.54], [2.52, 3.48, 33.58], [3.27, 1.26, 33.54], [0.43, 5.76, 31.65], [2.54, 0.57, 31.59], [3.94, 5.02, 30.6], [2.45, 3.49, 29.58], [0.35, 4.31, 29.62]], "largest_force_eV_per_A": 0.051}, "notes_on_the_results": {"warnings": ["The comparison with measurements had no search of the whole zone, and took every spin–orbit shift from r²SCAN, so it doesn't test how the edges of FeSe₂ are found here."]}, "run_times": ["structure search with the learned potential PET-MAD and D3 (78 atoms): 150 s on 16 vCPUs (AMD EPYC).", "r²SCAN+rVV10 potentials and edges of a bulk crystal in our DFT code (6 atoms): 6 s on 16 vCPUs (AMD EPYC).", "HSE06 band edges of a bulk crystal in our DFT code (6 atoms): 12 s on 16 vCPUs (AMD EPYC).", "r²SCAN+rVV10 relaxation of a slab in our DFT code, 3 runs (30 to 78 atoms): 32 to 669 s each on 16 vCPUs (AMD EPYC).", "r²SCAN+rVV10 single point of a slab in our DFT code, 3 runs (30 to 78 atoms): 25 to 206 s each on 16 vCPUs (AMD EPYC).", "HSE06 band edges of FeSe₂, at listed points and over the zone, in our DFT code (6 atoms): 11 s on 16 vCPUs (AMD EPYC)."]}